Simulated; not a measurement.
{"series": "Pairs of an interstitial H with a defect on a site of Si in silicon, at the charge -1", "what_changes": "the partner", "about": "These values are gathered from the members' own records, and the series may have further members that aren't given here. A pair of members is compared in the methods that have both. The methods disagree on it if two put it in opposite orders, each by more than any stated margin, and it's otherwise too close to tell if one is within that margin. Signs are counted likewise. A percentage is null where the mean size is within the margin. Agreement between methods doesn't show that they're right.", "quantities": [{"quantity": "the relaxation volume with the Fermi level tied to the valence band's edge, in Å³", "methods_and_checks": ["Plane-wave PAW DFT, from supercells' stresses, with each method on its own lattice. Against measurements, and as a share of their mean size, HSE06 missed the volumes of 12 dopants in Si, Ge, GaAs and diamond by 20% on average, the pressure shifts of 16 levels in Si, Ge, GaAs and InP by 19%, and the traceless dipoles of 6 defects in Si and diamond by 26%, with every clear sign right. Most of those levels' shifts are largely the band's own. No other host was checked, and so no oxide or nitride."], "members": [{"member": "Ag on a site of Si", "HSE06": 9.4, "DD-r²SCAN": 9.1, "r²SCAN": 8.8}, {"member": "Au on a site of Si", "HSE06": 5.0, "DD-r²SCAN": 5.0, "r²SCAN": 5.0}, {"member": "C on a site of Si", "HSE06": -12.1, "DD-r²SCAN": -12.2, "r²SCAN": -12.5}, {"member": "Pd on a site of Si", "HSE06": -0.2, "DD-r²SCAN": 0.2, "r²SCAN": 0.4}, {"member": "Pt on a site of Si", "HSE06": 0.6, "DD-r²SCAN": 0.7, "r²SCAN": 0.9}, {"member": "Zn on a site of Si", "HSE06": 9.9, "DD-r²SCAN": 9.2, "r²SCAN": 9.1}, {"member": "a vacancy of Si", "HSE06": -7.7, "DD-r²SCAN": -7.1, "r²SCAN": -7.2}], "agreement": {"margin": 0.7, "all methods": {"on_each_member's_sign": {"agree": 5, "disagree": 0, "too_close_to_tell": 2}, "on_each_pair's_order": {"agree": 19, "disagree": 0, "too_close_to_tell": 2}}, "DD-r²SCAN against HSE06": {"on_each_member's_sign": {"agree": 5, "disagree": 0, "too_close_to_tell": 2}, "on_each_pair's_order": {"agree": 19, "disagree": 0, "too_close_to_tell": 2}, "mean_difference": 0.0, "mean_absolute_difference_as_percent_of_the_mean_size": 4.9, "mean_absolute_difference_in_changes_between_members_as_percent_of_their_mean_size": 5.2}, "r²SCAN against HSE06": {"on_each_member's_sign": {"agree": 5, "disagree": 0, "too_close_to_tell": 2}, "on_each_pair's_order": {"agree": 19, "disagree": 0, "too_close_to_tell": 2}, "mean_difference": -0.0571, "mean_absolute_difference_as_percent_of_the_mean_size": 7.1, "mean_absolute_difference_in_changes_between_members_as_percent_of_their_mean_size": 6.7}}}]}